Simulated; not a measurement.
{"material": "amorphous Si₆₃Al₂₉Mg₈ oxide", "family": "silicate, aluminate and oxynitride glasses", "design": {"Al": 29, "Mg": 8, "Sr": 0, "La": 0, "Y": 0, "Sc": 0, "Ta": 0, "Ti": 0, "nitrogen": 0}, "nominal_atomic_percent": {"Si": 22.7, "Al": 10.45, "Mg": 2.88, "O": 63.96}, "method": "One small cell of this glass, which a learned potential quenched from the melt. r²SCAN in the DFT code relaxed the atoms without spin, in a cell whose volume the potential had set, and HSE06 was run on the result. A gap lies between a cell's highest filled and lowest empty levels at Γ, so tail and defect states count. The formation energy is from the elements' crystals and O₂ and N₂ molecules, with no correction. The quench is many orders of magnitude faster than any real melt's, and the glass has no hydrogen or pores, so a deposited film may be denser or lighter. This composition may crystallise or unmix when it is really melted.", "check_against_measurements": "None of these values has been checked against measurements.", "atoms_in_the_cell": {"Al": 8, "Mg": 2, "O": 50, "Si": 18}, "shows_crystalline_order": false, "formation_energy_ev_per_atom": -2.967, "r2scan_gap_ev": 4.729, "hse06_gap_ev": 5.849, "relaxation": {"converged": true, "steps": 6, "energy_change_ev": -0.062, "largest_force_left_ev_per_angstrom": 0.04}, "structure_from_the_learned_potential": {"cubic_cell_side_angstrom": 10.301, "positions_angstrom": {"Al": [[8.106, 6.759, 5.758], [1.477, 10.087, 6.32], [6.457, 1.073, 6.396], [0.44, 7.337, 7.816], [5.067, 6.177, 0.926], [9.273, 3.692, 5.499], [7.347, 9.542, 3.993], [0.416, 9.768, 9.121]], "Mg": [[8.749, 3.432, 2.43], [5.102, 6.605, 3.622]], "O": [[3.152, 9.642, 1.568], [6.286, 6.926, 2.035], [4.477, 7.718, 5.213], [5.345, 1.086, 7.7], [0.993, 3.825, 9.084], [7.26, 2.423, 1.337], [4.5, 5.061, 2.231], [5.696, 5.725, 9.713], [10.153, 7.991, 9.531], [2.304, 4.045, 6.693], [1.128, 8.951, 7.684], [0.163, 5.625, 0.51], [9.047, 2.504, 4.156], [8.072, 0.681, 6.806], [5.02, 1.106, 0.875], [2.946, 0.528, 6.814], [6.688, 7.392, 6.517], [8.181, 1.675, 9.201], [0.53, 0.929, 5.429], [2.447, 1.765, 0.978], [5.392, 4.791, 4.558], [6.408, 2.634, 5.623], [1.642, 6.148, 8.156], [5.161, 2.581, 3.014], [1.223, 7.808, 1.487], [0.435, 0.237, 0.374], [4.682, 8.919, 7.538], [6.188, 9.752, 5.428], [3.416, 0.12, 9.359], [6.046, 3.249, 9.415], [8.884, 7.511, 1.548], [7.823, 4.918, 5.596], [5.674, 4.679, 7.21], [1.935, 8.838, 5.139], [0.426, 4.43, 4.908], [2.382, 6.173, 5.14], [3.264, 7.563, 3.154], [9.527, 6.976, 6.661], [0.552, 1.19, 2.813], [3.733, 7.232, 0.658], [6.528, 0.255, 2.838], [9.194, 3.042, 7.093], [8.935, 10.114, 3.993], [8.579, 4.071, 10.012], [2.987, 3.839, 4.111], [0.059, 2.958, 1.086], [8.257, 5.23, 2.79], [7.701, 7.612, 4.026], [0.051, 0.829, 8.122], [3.611, 4.363, 8.873]], "Si": [[0.87, 1.478, 1.277], [3.52, 0.59, 0.598], [4.073, 0.14, 7.856], [5.233, 4.519, 8.777], [2.813, 8.068, 1.641], [6.313, 4.205, 5.824], [7.849, 6.735, 2.542], [5.996, 1.54, 2.07], [7.47, 2.85, 10.009], [10.211, 4.143, 10.22], [2.143, 4.631, 8.204], [9.0, 1.583, 7.744], [10.241, 7.225, 0.697], [9.915, 1.057, 4.142], [1.985, 4.588, 5.201], [5.532, 8.442, 6.272], [4.451, 3.958, 3.416], [2.853, 7.648, 4.755]]}}, "structure_relaxed_by_dft": {"cubic_cell_side_angstrom": 10.301, "positions_angstrom": {"Al": [[8.106, 6.751, 5.783], [1.494, 10.106, 6.31], [6.466, 1.062, 6.423], [0.452, 7.342, 7.798], [5.055, 6.198, 0.909], [9.292, 3.686, 5.503], [7.357, 9.543, 4.019], [0.418, 9.779, 9.115]], "Mg": [[8.749, 3.432, 2.434], [5.127, 6.609, 3.624]], "O": [[3.135, 9.632, 1.567], [6.277, 6.963, 2.019], [4.486, 7.722, 5.192], [5.351, 1.082, 7.721], [0.99, 3.818, 9.08], [7.25, 2.404, 1.33], [4.51, 5.081, 2.242], [5.688, 5.744, 9.698], [10.159, 7.995, 9.528], [2.293, 4.037, 6.688], [1.119, 8.967, 7.673], [0.147, 5.63, 0.496], [9.049, 2.496, 4.158], [8.09, 0.668, 6.789], [5.021, 1.08, 0.87], [2.953, 0.555, 6.82], [6.67, 7.37, 6.516], [8.156, 1.672, 9.177], [0.533, 0.958, 5.44], [2.467, 1.763, 0.998], [5.399, 4.789, 4.563], [6.437, 2.624, 5.637], [1.644, 6.147, 8.152], [5.163, 2.587, 3.008], [1.215, 7.799, 1.493], [0.46, 0.232, 0.374], [4.658, 8.92, 7.526], [6.201, 9.743, 5.446], [3.405, 0.116, 9.363], [6.04, 3.261, 9.413], [8.885, 7.513, 1.549], [7.829, 4.916, 5.598], [5.668, 4.672, 7.213], [1.944, 8.849, 5.131], [0.427, 4.447, 4.892], [2.398, 6.177, 5.147], [3.259, 7.553, 3.145], [9.543, 6.981, 6.64], [0.551, 1.177, 2.819], [3.706, 7.229, 0.642], [6.526, 0.261, 2.868], [9.197, 3.047, 7.094], [8.949, 10.094, 4.018], [8.579, 4.056, 10.051], [2.985, 3.838, 4.106], [0.075, 2.959, 1.1], [8.207, 5.228, 2.759], [7.683, 7.604, 4.02], [0.056, 0.85, 8.136], [3.603, 4.361, 8.88]], "Si": [[0.889, 1.47, 1.287], [3.515, 0.573, 0.602], [4.069, 0.145, 7.862], [5.223, 4.527, 8.775], [2.802, 8.056, 1.641], [6.323, 4.191, 5.825], [7.835, 6.742, 2.525], [5.988, 1.528, 2.072], [7.465, 2.842, 10.001], [10.214, 4.137, 10.226], [2.139, 4.627, 8.196], [9.002, 1.581, 7.738], [10.238, 7.232, 0.691], [9.922, 1.051, 4.152], [1.987, 4.597, 5.198], [5.521, 8.434, 6.275], [4.446, 3.97, 3.415], [2.858, 7.658, 4.743]]}}, "run_times": ["a learned potential's quench at 7 K/ps in LAMMPS, 4 melts to a run, 4 runs (400 to 402 atoms): 2,722 to 4,129 s each on 4 vCPUs (AMD EPYC, Intel Xeon).", "a learned potential's quench of 6 small cells in LAMMPS (78 atoms): 237 s on 4 vCPUs (AMD EPYC).", "r²SCAN relaxation, 6 runs (78 to 80 atoms): 17 to 96 s each on 16 vCPUs (AMD EPYC, Intel Xeon).", "r²SCAN single point, 6 runs (78 to 80 atoms): 8 to 22 s each on 16 vCPUs (Intel Xeon).", "HSE06 single point, 6 runs (78 to 80 atoms): 12 to 68 s each on 16 vCPUs (AMD EPYC, Intel Xeon)."]}